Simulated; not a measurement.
{"formula": "Sr6ZnNb2O12", "space_group": "C2/m", "property": "lattice thermal conductivity", "of": {"temperature_K": 300}, "method": {"name": "harmonic phonons by finite displacements in r²SCAN", "program": "Our DFT code for the forces and phonopy 4.13 for the interpolation, with our own scripts for the force constants and sums", "known_error": "In our tests of r²SCAN, 11 of 136 crystals with a measured structure had an imaginary mode, and in 7 crystals whose lowest mode was at 20i to 73i cm⁻¹, VASP's lay within 9 cm⁻¹ of it."}, "notes": ["Wavevectors q are in the reciprocal axes of the conventional cell.", "The remaining notes are on the crystal's structure and ground state.", "The gap in r²SCAN is typically 20 to 30% too narrow, by our tests."], "caution": "Some of these results are doubtful; see the notes after them.", "values": {"conductivity_W_per_m_K": null}, "structure": {"cell": {"a": 16.893, "b": 5.642, "c": 6.949, "beta": 113.91}, "sites": [["Sr", "4i", 0.1093, 0, 0.7089], ["Sr", "4i", 0.2039, 0, 0.2942], ["Sr", "4i", 0.4505, 0, 0.7092], ["Zn", "2a", 0, 0, 0], ["Nb", "4i", 0.3358, 0, 0.0017], ["O", "4e", 0.25, 0.25, 0], ["O", "4i", 0.0574, 0, 0.3376], ["O", "4i", 0.2807, 0, 0.6826], ["O", "4i", 0.3864, 0, 0.317], ["O", "8j", 0.086, 0.2566, 0.0009]], "relaxed_in": "r²SCAN", "starting_structure": "a guess, made by putting other elements into another crystal's structure, and relaxing or resizing it with learned potentials"}, "ground_state": {"method": "r²SCAN", "program": "our DFT code", "energy_above_hull_meV_per_atom": 0, "magnetic_order": "none"}, "notes_on_the_results": {"notes": ["No conductivity was calculated, since the Boltzmann equation needs every phonon to be real.", "There are imaginary modes at 3 of the 6 wavevectors that were calculated. The lowest calculated mode is 68i cm⁻¹ at the zone-boundary point q = (1, 0, 0). It has 71% of its kinetic energy on O and 29% on Sr, and moves the atoms mostly along b. O moves furthest. So the crystal would distort at 0 K, unless zero-point motion prevents it. Heat can make such a structure stable, which harmonic phonons can't show."]}, "run_times": {"this_property": ["Our DFT code, r²SCAN single point, 173 runs: from 9 s (21 atoms, 64 k-points) to 42 s (42 atoms, 32 k-points) on 16 vCPUs (AMD EPYC), summing to 66 min.", "Our DFT code, r²SCAN DFPT permittivity and Born charges with their ground state (21 atoms, 48 k-points, further k-points of its own for the field's response): 28 s on 16 vCPUs (AMD EPYC).", "phonopy, phonon spectrum and thermal properties from given force constants (21 atoms): 11 s on 4 vCPUs (AMD EPYC).", "phonopy, phonon density of states from given force constants (21 atoms): 5 s on 4 vCPUs (AMD EPYC).", "Together these used 18 vCPU-hours."]}}